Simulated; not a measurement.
{"formula": "Ba3ScRhO6", "space_group": "R-3c", "property": "infrared spectrum", "method": {"name": "r²SCAN, from the harmonic vibrations at Γ and the Born charges", "program": "dft", "known_error": "In our tests of r²SCAN on 200 measured infrared and Raman lines of 41 crystals, half of the frequencies were within 1.6% and nine in ten within 7%, soft ones worst, but no intensity was compared with a measurement."}, "notes": ["By symmetry, the optical modes are 4A1g + 10Eg, seen in Raman spectra alone; 6A2u + 11Eu, seen in infrared spectra alone; and 5A1u + 6A2g, seen in neither.", "Only a few kinds of bond are examined in naming a mode's motion, so it may also stretch others.", "The lines are at their harmonic, transverse frequencies. Stability away from Γ wasn't calculated. Intensities are areas, averaged over directions and for a mole of the formula as it's written. A relative one has the largest as 100, and is null where symmetry forbids the line. Brackets give the direction of the field that is absorbed. Only the main shares of the kinetic energy are given.", "The remaining notes are on the crystal's structure and ground state.", "In our tests on compounds of Rh, Ir, Pd, Pt or Au with oxygen or a halogen, the gap in r²SCAN was typically 30 to 50% narrower than HSE06's, which may itself be too wide."], "caution": "Some of these results are doubtful; see the notes after them.", "structure": {"cell": {"a": 10.203, "c": 11.256}, "sites": [["Ba", "18e", 0.3681, 0, 0.25], ["Sc", "6a", 0, 0, 0.25], ["Rh", "6b", 0, 0, 0], ["O", "36f", 0.0186, 0.1636, 0.3798]], "relaxed_in": "r²SCAN", "starting_structure": "a guess, made by putting other elements into another crystal's structure, and relaxing or resizing it with learned potentials"}, "values": {"infrared_active_lines": 17, "strongest_line_cm-1": 517, "its_intensity_km_per_mol": 1886, "total_intensity_km_per_mol": 7618, "highest_polar_longitudinal_frequency_cm-1": 597, "lines": [{"frequency_cm-1": 85, "symmetry": "A2g", "relative_intensity": null, "raman_active": false, "kinetic_energy": "Ba 99%"}, {"frequency_cm-1": 88, "symmetry": "Eg", "relative_intensity": null, "raman_active": true, "kinetic_energy": "Ba 99%"}, {"frequency_cm-1": 90, "symmetry": "A2u (∥ c)", "relative_intensity": 0, "raman_active": false, "kinetic_energy": "Ba 98%"}, {"frequency_cm-1": 93, "symmetry": "A1g", "relative_intensity": null, "raman_active": true, "kinetic_energy": "Ba 99%"}, {"frequency_cm-1": 95, "symmetry": "Eu (⊥ c)", "relative_intensity": 0, "raman_active": false, "kinetic_energy": "Ba 99%"}, {"frequency_cm-1": 113, "symmetry": "A2u (∥ c)", "relative_intensity": 8, "raman_active": false, "kinetic_energy": "Ba 38%, Rh 32%, O 17%"}, {"frequency_cm-1": 115, "symmetry": "Eg", "relative_intensity": null, "raman_active": true, "kinetic_energy": "Ba 93%"}, {"frequency_cm-1": 122, "symmetry": "A2g", "relative_intensity": null, "raman_active": false, "kinetic_energy": "Ba 94%"}, {"frequency_cm-1": 128, "symmetry": "Eu (⊥ c)", "relative_intensity": 0, "raman_active": false, "kinetic_energy": "Ba 77%, Rh 16%"}, {"frequency_cm-1": 137, "symmetry": "A1u", "relative_intensity": null, "raman_active": false, "kinetic_energy": "Ba 99%"}, {"frequency_cm-1": 140, "symmetry": "Eg", "relative_intensity": null, "raman_active": true, "kinetic_energy": "Ba 91%"}, {"frequency_cm-1": 153, "symmetry": "Eu (⊥ c)", "relative_intensity": 38, "raman_active": false, "kinetic_energy": "Rh 49%, Ba 27%, O 23%"}, {"frequency_cm-1": 158, "symmetry": "Eu (⊥ c)", "relative_intensity": 22, "raman_active": false, "kinetic_energy": "Rh 46%, Ba 30%, O 23%"}, {"frequency_cm-1": 204, "symmetry": "A1g", "relative_intensity": null, "raman_active": true, "kinetic_energy": "O 99%"}, {"frequency_cm-1": 204, "symmetry": "Eg", "relative_intensity": null, "raman_active": true, "kinetic_energy": "O 59%, Sc 28%"}, {"frequency_cm-1": 205, "symmetry": "A2g", "relative_intensity": null, "raman_active": false, "kinetic_energy": "O 98%"}, {"frequency_cm-1": 225, "symmetry": "A1u", "relative_intensity": null, "raman_active": false, "kinetic_energy": "Rh 79%, O 20%"}, {"frequency_cm-1": 256, "symmetry": "A2g", "relative_intensity": null, "raman_active": false, "kinetic_energy": "Sc 50%, O 44%"}, {"frequency_cm-1": 258, "symmetry": "A2u (∥ c)", "relative_intensity": 1, "raman_active": false, "kinetic_energy": "O 98%"}, {"frequency_cm-1": 261, "symmetry": "Eg", "relative_intensity": null, "raman_active": true, "kinetic_energy": "O 94%"}, {"frequency_cm-1": 262, "symmetry": "Eu (⊥ c)", "relative_intensity": 0, "raman_active": false, "kinetic_energy": "Sc 66%, Rh 22%"}, {"frequency_cm-1": 270, "symmetry": "A1u", "relative_intensity": null, "raman_active": false, "kinetic_energy": "O 98%"}, {"frequency_cm-1": 293, "symmetry": "A2u (∥ c)", "relative_intensity": 81, "raman_active": false, "kinetic_energy": "Sc 69%, O 18%"}, {"frequency_cm-1": 314, "symmetry": "Eu (⊥ c)", "relative_intensity": 3, "raman_active": false, "kinetic_energy": "O 94%"}, {"frequency_cm-1": 337, "symmetry": "Eg", "relative_intensity": null, "raman_active": true, "kinetic_energy": "O 90%"}, {"frequency_cm-1": 356, "symmetry": "Eg", "relative_intensity": null, "raman_active": true, "kinetic_energy": "O 81%, Sc 19%", "motion": "stretches Sc–O"}, {"frequency_cm-1": 363, "symmetry": "Eu (⊥ c)", "relative_intensity": 4, "raman_active": false, "kinetic_energy": "O 91%"}, {"frequency_cm-1": 367, "symmetry": "Eu (⊥ c)", "relative_intensity": 0, "raman_active": false, "kinetic_energy": "O 93%"}, {"frequency_cm-1": 369, "symmetry": "Eg", "relative_intensity": null, "raman_active": true, "kinetic_energy": "O 72%, Sc 26%"}, {"frequency_cm-1": 387, "symmetry": "A2u (∥ c)", "relative_intensity": 80, "raman_active": false, "kinetic_energy": "O 71%, Rh 27%", "motion": "stretches Sc–O"}, {"frequency_cm-1": 393, "symmetry": "Eu (⊥ c)", "relative_intensity": 32, "raman_active": false, "kinetic_energy": "O 83%", "motion": "stretches Sc–O"}, {"frequency_cm-1": 394, "symmetry": "A2g", "relative_intensity": null, "raman_active": false, "kinetic_energy": "O 58%, Sc 41%", "motion": "stretches Sc–O"}, {"frequency_cm-1": 462, "symmetry": "A2u (∥ c)", "relative_intensity": 17, "raman_active": false, "kinetic_energy": "O 80%", "motion": "stretches Rh–O"}, {"frequency_cm-1": 472, "symmetry": "Eu (⊥ c)", "relative_intensity": 16, "raman_active": false, "kinetic_energy": "O 79%, Rh 19%", "motion": "stretches Rh–O"}, {"frequency_cm-1": 473, "symmetry": "A1g", "relative_intensity": null, "raman_active": true, "kinetic_energy": "O 100%", "motion": "stretches Sc–O"}, {"frequency_cm-1": 492, "symmetry": "A1u", "relative_intensity": null, "raman_active": false, "kinetic_energy": "O 83%, Rh 17%", "motion": "stretches Rh–O"}, {"frequency_cm-1": 499, "symmetry": "Eg", "relative_intensity": null, "raman_active": true, "kinetic_energy": "O 100%", "motion": "stretches Rh–O"}, {"frequency_cm-1": 516, "symmetry": "A1u", "relative_intensity": null, "raman_active": false, "kinetic_energy": "O 99%", "motion": "stretches Sc–O"}, {"frequency_cm-1": 517, "symmetry": "Eu (⊥ c)", "relative_intensity": 100, "raman_active": false, "kinetic_energy": "O 82%", "motion": "stretches Rh–O"}, {"frequency_cm-1": 532, "symmetry": "Eg", "relative_intensity": null, "raman_active": true, "kinetic_energy": "O 98%", "motion": "stretches Rh–O"}, {"frequency_cm-1": 549, "symmetry": "A2g", "relative_intensity": null, "raman_active": false, "kinetic_energy": "O 98%", "motion": "stretches Rh–O"}, {"frequency_cm-1": 577, "symmetry": "A1g", "relative_intensity": null, "raman_active": true, "kinetic_energy": "O 100%", "motion": "stretches Rh–O"}]}, "ground_state": {"method": "r²SCAN", "program": "dft", "energy_above_hull_meV_per_atom": 0, "magnetic_order": "none"}, "notes_on_the_results": {"notes": ["The second strongest line, at 293 cm⁻¹, is 81% as strong as the strongest, so a small error could make them change places.", "The Born charges, as means over directions and each element's atoms, are 2.92 for Ba, 3.44 for Sc, 1.39 for Rh and −2.26 for O. A line's dipole needn't follow from the mean Born charges, since their principal values run from 2.33 to 3.35 for Ba, from 2.10 to 6.12 for Sc, from 1.06 to 2.06 for Rh and from −3.00 to −1.60 for O."]}, "run_times": {"this_property": ["r²SCAN DFPT Γ-point phonons, permittivity and Born charges with their ground state (22 atoms, 54 k-points, further k-points of its own for the field's response): 53 s on 16 vCPUs (AMD EPYC)."]}}